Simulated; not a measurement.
{"film": "amorphous In–Ga oxide (In:Ga = 2:1)", "defect": "a doubly ionised oxygen vacancy", "series": "Oxygen vacancies in whole cells of amorphous In–Ga–Zn oxides, from film to film", "method": "Plane-wave PAW DFT in our DFT code, at the one k-point (¼, ¼, ¼) and at the film's own fixed lattice. r²SCAN found the structures, with the middle of a smooth cutoff at 330 eV in the searches and then at 540 eV. HSE06, DD-PBE0 and HISS are single points at those structures, at 510 eV. DD-PBE0 has 1/ε∞ = 0.259 of exact exchange, by the film's calculated ε∞, and HISS is a double range-separated hybrid. An even number of electrons was relaxed without spin, and then tested for a lower magnetic state in r²SCAN, but not in the hybrids. \"HSE06, relaxed\" has each structure converged again in HSE06. The search alone was at the k-point (½, ½, ½). A site is named by the metals about its O in the perfect film. A vacancy's site is the O's place that is left over when all O are matched to those by the least movement. The vacancy was relaxed at every O, and again with each near O halfway into it. Further starts came from a learned potential, which relaxed nine hard shakes at every O, and annealed the 16 lowest sites for 16 ps at up to 900 K. The neutral vacancy was relaxed at every O and about the lowest ionised forms, with metals drawn together, but had no anneal of its own, which may raise the level. A neutral form counts only if it keeps its electrons, though one that gives them to the conduction band may lie lower. A minimum or a hop wasn't kept if its atoms that move over 0.5 Å (16 or more, for a neutral form) form a chain across the cell, and so join their own images. A glass can relax for good when it's disturbed. So at low or limiting minima the defect was undone and the film relaxed, and any gain of over 0.05 eV was added back there, and at each minimum that is nearer to that film than to the first. That test can miss a gain, so a low site may still owe some of its depth to one. It can also find a gain that a form hadn't taken, which puts that form too high. A vacancy's O was put back in its own place and in other holes, 24 of them for the lowest sites. Hops between those minima were then tried in rounds, the likeliest to carry the flow first, by nudged elastic bands, and each saddle was converged and relaxed down both sides. It gets the lesser of their gains, and lies no lower than either. A converged elastic band also joins its own ends, at its top, and a low one that failed to was run longer, with twice the images. A band can step over a narrow saddle or a gain, or pass through a minimum or a hop that spans the cell, and so may join its ends too low. A minimum's chain across the cell was counted from the first film. But once the search had ended, up to two refused minima of charge +2 were tested further, if they lay over 0.05 eV under the lowest and had no chain as counted from a film that had relaxed for good. Each was kept if it stayed that low after more tests for a gain, and also after allowing for its change against plain vacancies in a cell four times as large. A gain that those tests found was also added back at any kept minimum that is nearer to its film than to every earlier one. The long-range barrier is the top of the lowest way that was found from a site to its own periodic image, over the cell's lowest site, without the zero-point energy. The diffusivity D is that of one defect in equilibrium on the whole periodic network, as the mean of three axes. The search aims at the lowest way in any direction, so D is often that of one channel, which repeats from cell to cell. Rates are from harmonic transition-state theory with quantum modes and no thermal expansion, times Skodje and Truhlar's tunnelling factor for a parabolic barrier. A prefactor is one saddle's rate divided by exp(−barrier/kT), so it includes the zero-point energy, which the barrier leaves out. Every method's rate has r²SCAN's prefactor, in which any other mode within 15 cm⁻¹ of zero counts as 15. The modes are the whole cell's, at the search's settings. A site's share of the time includes its vibrations' free energy, and a rate from the lowest site counts only for that site's share. Only the sites and saddles that matter most were converged at 540 eV, and have their own hybrids and modes. The rest keep the search's energies, moved as those moved on average, though a hybrid can reorder them by a few tenths of an eV. A linear fit of ours, of the hybrids' energies to interatomic distances, then picked any further minima of charge +2 that a hybrid might put under the lowest, and up to three of those were converged too. One was passed over if it lay in another relaxed film, or if its own or a neighbour's undoing showed a gain in r²SCAN, or by that fit one of over half its depth in a hybrid. No value is the fit's. It also picked saddles to converge, where their assumed heights made a hybrid's way across seem too low or too high. A step's free energy is never taken as lower than that of either end. Where unconverged minima more than halved D in that way, the weightiest were converged too. A missed hop would make D too low, and a missed deeper site too high. A real film also has rarer and deeper sites than one cell, and other defects that trap, so fewer defects should move more slowly there. A formation energy has the Fermi level at the same method's conduction edge, with the atoms at rest, counts O from ½O₂ and H from ½H₂, and has Kumagai and Oba's correction for a charge's images, as the mean over the cell's converged structures at that charge. The level is the Fermi level at which the lowest forms that were found at the two charges tie, wherever they lie in the cell. It's counted from that edge, so one in the gap is negative. D is the vacancy's, as the net flow of O that it carries, and not a tracer's. D at the edge is for the Fermi level at the conduction edge, if the ionised vacancy freely becomes the cell's lowest neutral one, which is assumed not to move. That one's hops would raise it, and a lower neutral form would lower it. It leaves out the charge +1, and the change in vibrations between those two. In, Ga and Zn count as bonded to O within 2.65, 2.35 and 2.5 Å, and to H within 2.45, 2.2 and 2.25. A bond to O is broken or made if it passes that by 0.15 Å on both sides.", "film's_making": "The film is modelled by 8 cubic, periodic and stoichiometric cells of 180 atoms, with no surface and no hydrogen of their own. A learned potential cooled each from a melt, at 10 K/ps from 1,900 to 700 K, at no pressure. r²SCAN relaxed the cells to zero pressure, though a cube keeps a shear stress of about 1 GPa, and aged them: it put a vacancy (neutral, and +2) or a proton at each O, or a hydride beside each metal atom, relaxed, undid that and relaxed again, and kept any form that was over 0.04 eV lower with no O–O or metal–metal bond. A wider search can still find lower ones. A sputtered or ALD film isn't made so, and its structure may differ.", "known_errors": "An ionised vacancy's change fills much of so small a cell, so one cell's figures are rough. In six cells of different compositions, r²SCAN's search went on with more starts at every O, about 65% more hops and a longer anneal at 1,000 K. That found a lower way across in three, by 0.10 to 0.32 eV, and moved the barrier by 0.13 eV (root mean square; 9%) and D at 300 °C by 0.9 of a decade. In 12 cells the lowest site and the two weightiest saddles were converged again in a cell eight times as large, in r²SCAN at the lower cutoff and with no new search. The heights of 19 saddles moved by 0.27 eV (root mean square; 19% of the mean barrier), and by up to 0.8, while 5 didn't converge. None of those cells was of lowered density. A minimum that is nearer to several relaxed films than to the first takes the greatest of their gains, which may be too much. At the search's own sites every method takes r²SCAN's gain, which the lowest has in about a third of the cells. Some of a site's depth in a hybrid may be a gain of the film's that r²SCAN lacks. The remaining tests were of single hops in such films. At the full cutoff and with opposite finite differences, 12 hops' r²SCAN prefactors moved by 0.08 of a decade (root mean square; 20%), but the harmonic approximation itself wasn't tested. At the same structures, 31 r²SCAN barriers differed in VASP by 0.05 eV (root mean square; 6%). Against the RPA at the same structures, 36 barriers of defects with H were on average 12% lower in r²SCAN, and 7 to 8% in HSE06 and DD-PBE0, while HISS's scattered by 12%. For 24 of bare vacancies, the root mean square difference was 5% in HSE06 and DD-PBE0, 10% in r²SCAN and 14% in HISS.", "lab_check": "We found no measured barrier or rate that is known to be this defect's, so these values are unchecked. Models of films' anneals and transistors' drift that were built on like calculations have missed their tests against measurements.", "cell": {"name": "cell 5", "atoms": "In48 Ga24 O108", "side_Å": 13.2, "film's_density_g/cm³": 6.44, "defects_per_cm³": "4e+20"}, "search": "754 relaxations and 468 tried hops gave 355 minima and 195 saddles that were kept. Of those, 7 sites and 5 tops were converged at 540 eV and kept, which in r²SCAN at 300 °C have 100% of the defect's time and 96% of the resistance. The main ones are given.", "lowest_sites": [{"site": "O 155 (In3Ga)", "film's_change": {"furthest_move": "O by 2.21 Å", "move_over_0.5_Å": "15 O, 4 In and 3 Ga", "bonds_broken": "8 In–O and 5 Ga–O", "bonds_made": "10 In–O and 4 Ga–O"}, "over_the_lowest_eV": {"r²SCAN": 0.0, "HSE06": 0.0, "DD-PBE0": 0.0, "HISS": 0.13, "HSE06, relaxed": 0.0}, "share_of_the_defect's_time_in_r²SCAN": {"100 °C": "100%", "400 °C": "99%"}, "notes": ["Here or in a minimum beside it the film itself has relaxed for good, for which 0.33 eV, from the search, was added to every method's energy."]}, {"site": "O 155 (In3Ga)", "film's_change": {"furthest_move": "O by 1.17 Å", "move_over_0.5_Å": "6 O and 1 In", "bonds_broken": "4 In–O and 1 Ga–O", "bonds_made": "5 In–O and 2 Ga–O"}, "over_the_lowest_eV": {"r²SCAN": 0.21, "HSE06": 0.06, "DD-PBE0": 0.04, "HISS": 0.0, "HSE06, relaxed": 0.06}, "share_of_the_defect's_time_in_r²SCAN": {"100 °C": "0%", "400 °C": "0%"}, "notes": ["Here or in a minimum beside it the film itself has relaxed for good, for which 0.21 eV, from the search, was added to every method's energy."]}], "lowest_way_across_in_r²SCAN": {"steps": 9, "sites": "O 123 (In4), O 155 (In3Ga), O 82 (In2Ga2), O 155 (In3Ga), O 77 (In4), O 123 (In4)"}, "limiting_steps": [{"step": "O moves into the vacancy", "top": "a saddle", "sites": ["In4", "In4"], "O_moves_Å": 1.52, "film's_change": {"furthest_move": "O by 1.52 Å", "move_over_0.5_Å": "3 O", "bonds_broken": "4 In–O and 1 Ga–O", "bonds_made": "2 In–O"}, "moving_O's_metals": "In at 2.00 Å (5 O), In at 2.02 Å (5 O)", "atoms_within_3.5_Å_of_the_moving_O_xyz": "O 0.00 0.00 0.00; In -1.88 -0.38 0.56; In 1.32 1.52 -0.22; O 2.14 0.13 -1.65; In 0.50 -0.83 -2.54; O -0.58 2.81 -0.06; O 2.58 -0.31 1.40; In 1.07 0.30 2.74; O -0.50 -2.44 -1.75; O -1.48 -2.28 1.39; O -1.13 0.34 -2.95; O -0.60 1.46 2.88; In -1.90 1.95 -1.86; O -3.14 1.10 -0.37; O 2.03 2.29 1.58", "imaginary_wavenumber_cm⁻¹": 143, "over_the_lowest_site_eV": {"r²SCAN": 1.15, "HSE06": 1.04, "DD-PBE0": 1.04, "HSE06, relaxed": 1.01}, "prefactor_from_r²SCAN's_lowest_site_THz": {"100 °C": 0.21, "200 °C": 0.27, "300 °C": 0.31, "400 °C": 0.34}, "share_of_the_network's_resistance_in_r²SCAN": {"100 °C": "67%", "400 °C": "20%"}, "sets_the_barrier_in": ["r²SCAN", "HSE06", "DD-PBE0", "HISS", "HSE06, relaxed"]}, {"step": "O moves into the vacancy", "top": "a saddle", "sites": ["In3Ga", "In4"], "O_moves_Å": 1.96, "film's_change": {"furthest_move": "O by 1.96 Å", "move_over_0.5_Å": "16 O, 4 In and 3 Ga", "bonds_broken": "13 In–O and 5 Ga–O", "bonds_made": "13 In–O and 4 Ga–O"}, "moving_O's_metals": "In at 1.97 Å (5 O), In at 2.00 Å (5 O)", "atoms_within_3.5_Å_of_the_moving_O_xyz": "O 0.00 0.00 0.00; In -1.90 -0.49 -0.03; In 1.06 1.61 -0.51; O 2.04 0.16 -1.81; O -0.88 2.74 -0.33; In 0.43 -0.76 -2.80; O 2.43 -0.35 1.61; O -1.62 -2.27 1.05; O -0.72 -2.24 -1.89; O 0.06 2.13 2.28; In 1.02 0.37 3.02; Ga -1.64 2.35 1.54; O -2.70 0.75 1.70; O -1.22 0.46 -3.15", "imaginary_wavenumber_cm⁻¹": 134, "over_the_lowest_site_eV": {"r²SCAN": 1.31, "HSE06": 1.28, "DD-PBE0": 1.29, "HISS": 1.51, "HSE06, relaxed": 1.28}, "prefactor_from_r²SCAN's_lowest_site_THz": {"100 °C": 14.0, "200 °C": 15.0, "300 °C": 15.0, "400 °C": 15.0}, "share_of_the_network's_resistance_in_r²SCAN": {"100 °C": "29%", "400 °C": "53%"}}, {"step": "O moves into the vacancy", "top": "a saddle", "sites": ["In3Ga", "In4"], "O_moves_Å": 2.22, "film's_change": {"furthest_move": "O by 2.22 Å", "move_over_0.5_Å": "10 O and 2 In", "bonds_broken": "7 In–O and 1 Ga–O", "bonds_made": "10 In–O and 1 Ga–O"}, "moving_O's_metals": "In at 2.04 Å (5 O), In at 2.05 Å (6 O), In at 2.23 Å (7 O)", "atoms_within_3.5_Å_of_the_moving_O_xyz": "O 0.00 0.00 0.00; In 0.46 -1.86 0.69; In -0.07 1.06 -1.75; In -1.59 0.90 1.28; O -0.47 -0.75 2.32; O -0.92 2.48 -0.14; O -1.33 -0.54 -2.43; O 1.84 0.01 -2.16; In 2.76 0.86 -0.22; O 2.06 -1.22 1.85; O 1.63 2.37 -1.29; Ga -2.65 -1.23 -1.42; O -3.26 0.09 -0.16; In 1.23 0.30 3.08; O 2.49 1.49 1.72", "imaginary_wavenumber_cm⁻¹": 98, "over_the_lowest_site_eV": {"r²SCAN": 1.0, "HSE06": 0.92, "DD-PBE0": 0.91, "HISS": 0.95, "HSE06, relaxed": 0.9}, "prefactor_from_r²SCAN's_lowest_site_THz": {"100 °C": 0.18, "200 °C": 0.24, "300 °C": 0.27, "400 °C": 0.3}, "share_of_the_network's_resistance_in_r²SCAN": {"100 °C": "2%", "400 °C": "17%"}}], "long-range_barrier_eV": {"r²SCAN": 1.15, "HSE06": 1.04, "HSE06, relaxed": 1.01}, "its_range_across_methods": {"eV": 0.14, "percent_of_their_mean": 13}, "that_barrier_plus_the_lowest_site's_formation_energy_eV": {"r²SCAN": 2.12, "HSE06": 2.14, "DD-PBE0": 2.84, "HISS": 3.09, "HSE06, relaxed": 2.32}, "plainly_relaxed_vacancies_over_the_lowest_site_in_r²SCAN_eV": {"least": 0.22, "median": 1.67}, "level_(+2/0)_between_the_lowest_forms,_from_the_conduction_edge_eV": {"r²SCAN": 0.73, "HSE06": 0.51, "DD-PBE0": 0.17, "HISS": 0.25, "HSE06, relaxed": 0.46}, "diffusivity": {"100 °C": {"log10_of_D_in_cm²/s": {"r²SCAN": -18.2, "HSE06": -16.9, "DD-PBE0": -16.8, "HISS": -16.3, "HSE06, relaxed": -16.5}, "range_in_decades": 1.9, "log10_of_D_at_the_edge": "the same"}, "200 °C": {"log10_of_D_in_cm²/s": {"r²SCAN": -14.7, "HSE06": -13.8, "DD-PBE0": -13.7, "HISS": -13.3, "HSE06, relaxed": -13.5}, "range_in_decades": 1.4, "log10_of_D_at_the_edge": "the same"}, "300 °C": {"log10_of_D_in_cm²/s": {"r²SCAN": -12.4, "HSE06": -11.7, "DD-PBE0": -11.7, "HISS": -11.4, "HSE06, relaxed": -11.5}, "range_in_decades": 1.0, "log10_of_D_at_the_edge": "the same"}, "400 °C": {"log10_of_D_in_cm²/s": {"r²SCAN": -10.8, "HSE06": -10.3, "DD-PBE0": -10.3, "HISS": -10.1, "HSE06, relaxed": -10.1}, "range_in_decades": 0.7, "log10_of_D_at_the_edge": "the same"}}, "Arrhenius_fit_of_D": {"activation_energy_eV": {"r²SCAN": 1.23, "HSE06": 1.09, "DD-PBE0": 1.09, "HSE06, relaxed": 1.05}, "log10_of_D0_in_cm²/s": {"r²SCAN": -1.6, "HSE06": -2.1, "DD-PBE0": -2.1, "HISS": -2.4, "HSE06, relaxed": -2.3}}, "notes": ["The defect was undone at 24 minima of charge +2, and gains of up to 0.33 eV were added back at 26 of all 355. Without that, r²SCAN's barrier in the search would be 1.46 eV and not 1.13.", "At 1 of the converged sites and tops the run in relaxed HSE06 failed or moved away, so the HSE06 single point stands in, plus the others' mean change on relaxing."], "run_times": ["rough r²SCAN relaxations of a search, in our DFT code, 116 runs (180 atoms): 61 to 1,525 s each on 4 vCPUs (AMD EPYC, Intel Xeon).", "rough r²SCAN searches for saddles, from guesses or nudged elastic bands, with their descents, in our DFT code, 258 runs (179 atoms): 190 to 4,876 s each on 4 vCPUs (AMD EPYC, Intel Xeon).", "rough r²SCAN nudged elastic bands with twice the images, and their saddles and descents, in our DFT code, 2 runs (179 atoms): 715 to 1,397 s each on 8 vCPUs (Intel Xeon).", "r²SCAN relaxation and single point, in our DFT code, 7 runs (179 atoms): 230 to 771 s each on 8 vCPUs (Intel Xeon).", "single points in HSE06, DD-PBE0, HISS, with the search for lower states, in our DFT code, 12 runs (179 atoms): 41 to 66 s each on one H100.", "HSE06 relaxation and single point, in our DFT code, 7 runs (179 atoms): 22 to 33 s each on one H100.", "the whole cell's rough r²SCAN force constants, by finite differences, in our DFT code, 12 runs (179 atoms): 145 to 196 s each on one H100.", "r²SCAN saddle search and single point, in our DFT code, 5 runs (179 atoms): 233 to 1,031 s each on 8 vCPUs (AMD EPYC, Intel Xeon).", "HSE06 saddle search and single point, in our DFT code, 4 runs (179 atoms): 35 to 45 s each on one H100.", "the molecule O₂ in each method, in our DFT code (2 atoms): 82 s on one H200."]}